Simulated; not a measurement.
{"series": "Adsorption of H2 on the bare nonpolar faces of hexagonal semiconductors", "what_changes": "the compound", "about": "These values are gathered from the members' own records, and the series may have further members that aren't given here. A pair of members is compared in the methods that have both. The methods disagree on it if two put it in opposite orders, each by more than any stated margin, and it's otherwise too close to tell if one is within that margin. Signs are counted likewise. A percentage is null where the mean size is within the margin. Agreement between methods doesn't show that they're right.", "quantities": [{"quantity": "adsorption energy, in eV", "methods_and_checks": ["Plane-wave PAW DFT, with one adsorbate in a periodic slab's cell. A learned potential proposed the poses, r²SCAN+rVV10 relaxed the best, and the other functionals took its lowest structure, which they relaxed again on metals and left as it was elsewhere, so another form may be lower in them. Each value is for the lowest structure found in which the adsorbate stays whole, counted from the clean slab and the free adsorbate, and is negative for binding. A member that reacted in every start, or in effect in its lowest structure, is missing. Reactions weren't searched for and no barrier was calculated, so a member with no remark on a lower product may be only metastable too. Members can also differ in their cell, as each one's coverage shows, and unlike surfaces in their slab's thickness and in how fully they're ended."], "members": [{"member": "bare AlN(10-10)", "note": "1.1 per nm²; H partly bonded to the surface's Al at 2.06 Å; the search also met a lower product of a reaction, at -1.37 eV in r²SCAN+rVV10; its class is unchecked against measurements", "r²SCAN+rVV10": -0.28, "rev-vdW-DF2": -0.22, "RPBE-D3": -0.23, "HSE06-D3": -0.32, "ωB97M-V": -0.27}, {"member": "bare GaN(10-10)", "note": "1.0 per nm²; no bond to the surface; the search also met a lower product of a reaction, at -1.45 eV in r²SCAN+rVV10; its class is unchecked against measurements", "r²SCAN+rVV10": -0.18, "rev-vdW-DF2": -0.13, "RPBE-D3": -0.13, "HSE06-D3": -0.19, "ωB97M-V": -0.19}, {"member": "bare wurtzite ZnO(10-10)", "note": "0.7 per nm²; H partly bonded to the surface's Zn at 2.16 Å", "r²SCAN+rVV10": -0.21, "rev-vdW-DF2": -0.15, "RPBE-D3": -0.19, "HSE06-D3": -0.2, "ωB97M-V": -0.2}], "agreement": {"margin": 0.05, "all methods": {"on_each_member's_sign": {"agree": 3, "disagree": 0}, "on_each_pair's_order": {"agree": 1, "disagree": 0, "too_close_to_tell": 2}}, "rev-vdW-DF2 against r²SCAN+rVV10": {"on_each_member's_sign": {"agree": 3, "disagree": 0}, "on_each_pair's_order": {"agree": 2, "disagree": 0, "too_close_to_tell": 1}, "mean_difference": 0.0567, "mean_absolute_difference_as_percent_of_the_mean_size": 25.4, "mean_absolute_difference_in_changes_between_members_as_percent_of_their_mean_size": 10.0}, "RPBE-D3 against r²SCAN+rVV10": {"on_each_member's_sign": {"agree": 3, "disagree": 0}, "on_each_pair's_order": {"agree": 1, "disagree": 0, "too_close_to_tell": 2}, "mean_difference": 0.04, "mean_absolute_difference_as_percent_of_the_mean_size": 17.9, "mean_absolute_difference_in_changes_between_members_as_percent_of_their_mean_size": 30.0}, "HSE06-D3 against r²SCAN+rVV10": {"on_each_member's_sign": {"agree": 3, "disagree": 0}, "on_each_pair's_order": {"agree": 2, "disagree": 0, "too_close_to_tell": 1}, "mean_difference": -0.0133, "mean_absolute_difference_as_percent_of_the_mean_size": 9.0, "mean_absolute_difference_in_changes_between_members_as_percent_of_their_mean_size": 50.0}, "ωB97M-V against r²SCAN+rVV10": {"on_each_member's_sign": {"agree": 3, "disagree": 0}, "on_each_pair's_order": {"agree": 2, "disagree": 0, "too_close_to_tell": 1}, "mean_difference": 0.00333, "mean_absolute_difference_as_percent_of_the_mean_size": 4.5, "mean_absolute_difference_in_changes_between_members_as_percent_of_their_mean_size": 20.0}}}]}